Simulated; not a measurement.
{"formula": "TaRhPt2", "space_group": "Amm2", "property": "plasma frequency and Fermi velocity", "method": {"name": "r²SCAN", "program": "The DFT code and BoltzTraP2 26.3.1", "known_error": "In our tests on 28 metals, its plasma frequencies missed the measured ones by 13% in the median and were mostly too high, most of all in the magnets Fe and FeSn, at 1.7 and 2.6 times the measured."}, "notes": ["BoltzTraP2 interpolated the bands from 1881 irreducible k-points. The sums over the Fermi surface are at 300 K, without spin–orbit coupling. The plasma frequency is Drude's, unscreened. All electrons are taken to have one mean free path λ, which isn't calculated. Correlations that make electrons heavier are left out."], "structure": {"cell": {"a": 4.487, "b": 5.615, "c": 9.64}, "sites": [["Ta", "2a", 0, 0, 0], ["Ta", "2b", 0.5, 0, 0.329], ["Rh", "4d", 0, 0.2487, 0.7498], ["Pt", "2a", 0, 0, 0.4973], ["Pt", "2b", 0.5, 0, 0.8305], ["Pt", "4e", 0.5, 0.2485, 0.0831]], "relaxed_in": "r²SCAN", "starting_structure": "a guess, made by putting other elements into another crystal's structure, and relaxing or resizing it with learned potentials"}, "values": {"plasma_frequency_eV": 1.96, "rms_fermi_velocity_1e5_m_per_s": 2.68, "resistivity_times_mean_free_path_1e-16_ohm_m2": 42.5, "lowest_plasma_frequency_eV": 1.8, "highest_plasma_frequency_eV": 2.07, "resistivity_times_mean_free_path_along_best_axis_1e-16_ohm_m2": 41.1, "resistivity_times_mean_free_path_along_worst_axis_1e-16_ohm_m2": 45.3}, "ground_state": {"method": "r²SCAN", "program": "dft", "energy_above_hull_meV_per_atom": 19, "magnetic_order": "none"}, "notes_on_the_results": {"notes": ["The plasma frequency is 2.07 eV along c, 1.99 along b and 1.80 along a, with a root mean square of 1.96. On their own k-mesh, these sums have 0.31 states per eV and atom at the Fermi level.", "The resistivity times λ is 41.1 × 10⁻¹⁶ Ω m² along a, 41.2 along c and 45.3 along b, with a harmonic mean of 42.5.", "The remaining notes are on the crystal's structure and ground state.", "The crystal lies 19 meV per atom above another structure of this formula, one from our own calculations in space group Cmcm."]}, "run_times": {"this_property": ["r²SCAN single point with band energies (8 atoms, 360 k-points, bands at 120 k-points): 26 s on 4 vCPUs (AMD EPYC).", "r²SCAN single point with band energies, 7 runs (8 atoms, 360 k-points): from 16 s (bands at 295 k-points) to 37 s (bands at 941 k-points) on 16 vCPUs (AMD EPYC), summing to 3.0 min.", "BoltzTraP2, band interpolation and Boltzmann transport, 4 runs (8 atoms, 6 bands): from 4 s (295 irreducible k-points) to 28 s (1,881 irreducible k-points) on 4 vCPUs, summing to 43 s.", "Together these used 53 vCPU-minutes."]}}